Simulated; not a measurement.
{"material": "P-3m1 Ta₂C(0001) on P-62m SrP(10-10)", "family": "metals on semiconductors and insulators", "design": {"substrate": "SrP", "film": "Ta2C", "fit": 1}, "method": "One abrupt interface between two stoichiometric slabs in vacuum, at 0 K, with the film strained to the substrate. Indices are on the axes of each space group's standard setting. Each crystal was relaxed beforehand in r²SCAN+rVV10 in VASP. The learned potential PET-MAD ranked its faces and endings, and with D3 chose the arrangement, and but for magnetic metals and some other magnets set the film's thinning and inner displacements and each slab's far face, which DFT holds as they are. r²SCAN+rVV10 in our DFT code (PAW, 480 eV, dipole correction) relaxed up to 6 Å on each side of the interface, and the same atoms of each slab alone, for up to three pairs of endings. The values are those of the pair with the highest work of separation less the cost of its two cuts, which is the potential's less what the bare slabs gain in DFT. Band edges are those of the unstrained bulk crystals in HSE06, plus any spin–orbit shift from r²SCAN in VASP, lined up by the atoms' potentials in each slab's middle, and followed to the interface along any field there.", "check_against_measurements": {"summary": "The barriers were compared with published measurements on 249 pairs, whatever face was measured and with a pair's two barriers related by its measured gap, and were 0.45 eV off for electrons and 0.53 for holes (root mean square), with the largest misses on wide gaps. Their differences between two substrates under one metal beat predicting none, though for electrons only narrowly without the gaps of over 5 eV, but those between two metals on one substrate didn't: they were 0.44 eV off against 0.38, though 70% of those measured at 0.2 eV or more had the right sign. The works were compared with those of 62 pairs, mostly from liquid drops on ceramics or glass and then raised by 28% (the median by which the solid metals' calculated surface energies exceed their liquids' measured surface tensions), and were 0.76 J/m² too high on average, most of all on nitrides, SiC and diamond, and their differences were worse than predicting none (1.04 against 0.54 J/m²). The dipole is unchecked. Where two metals' barriers were calculated to differ by 0.65 eV or more, the measured difference was typically a third of that, so a ranking of metals is the calculation's, and may not hold in real contacts. The 25 electron barriers that were calculated at 0.6 eV or less, with 1.5 eV or more for holes, were 0.5 eV too low on average. About a fifth of the library was added after this comparison: most of its magnets, ordered alloys and semimetals, every crystal of over 24 atoms, and those with Pr, Nd or a noble gas. Eleven electron barriers with those metals, seven of them Cr's, were then 0.77 eV off, or 0.43 without Cr on BN, which was 2.2 eV too low. Three more were stopped unfinished.", "properties": {"electron barrier": {"bar": "missed, with an error in a change of substrate of 0.63 eV, against a bar of 0.40 and 1.31 for predicting no change", "least_change_taken_as_resolved": "0.65 eV"}, "hole barrier": {"bar": "missed, with an error in a change of substrate of 0.80 eV, against a bar of 0.40 and 1.71 for predicting no change", "least_change_taken_as_resolved": "0.8 eV"}}, "failed": {"a barrier's change between two metals on one substrate": "an error of 0.44 eV, against a bar of 0.40 and 0.38 for predicting no change", "work of separation": "an error in a change of 1.04 J/m², against a bar of 0.45 and 0.54 for predicting no change"}}, "known_limit": "Against measurements of liquid metals on crystals with a gap, this method's works of separation did worse than predicting no change. They are those of ideal, clean faces, and can be many times the measured ones, above all on diamond, SiC and nitrides.", "warnings": ["Nothing tests how far the two crystals would react in time, or whether this interface could be grown. Other faces, endings or oxygen contents can give very different values."], "caution": "Some of these results are doubtful; see the notes after them.", "substrate": {"formula": "SrP", "space_group": "P-62m", "lattice_lengths_A": [8.055, 8.055, 6.027], "face": "(10-10)", "cells_in_the_ending": 1, "outer_planes_before_relaxing": "SrP₂, Sr at 0.4 Å, Sr₂P₂ at 2.5 Å", "on_the_relaxed_bare_face": "each element's outermost atom lies at a depth of 0.0 Å for Sr and 0.2 Å for P", "hse06_gap_eV": 1.14, "r2scan_rvv10_gap_without_spin_orbit_coupling_eV": 0.73, "spin_orbit_coupling_included": true, "bare_ionisation_energy_eV": 3.23, "bare_electron_affinity_eV": 2.09}, "film": {"formula": "Ta2C", "space_group": "P-3m1", "lattice_lengths_A": [3.103, 3.103, 4.935], "face": "(0001)", "cells_in_the_ending": 1, "outer_planes_before_relaxing": "Ta, C at 1.3 Å, Ta at 2.5 Å", "on_the_relaxed_bare_face": "each element's outermost atom lies at a depth of 0.0 Å for Ta and 1.2 Å for C", "note": "The lattice lengths are the unstrained crystal's, and the bare levels the strained film's.", "bare_work_function_eV": 5.07}, "fit": "12 cells of Ta₂C(0001) on 2 of SrP(10-10), with [11-20] along [0001], in 97.1 Å² and 204 atoms; the film is strained by −0.1% and −2.9% in the plane and +1.2% along its normal", "values": {"electron_barrier_eV": 0.2, "hole_barrier_eV": 0.94, "work_of_separation_J_per_m2": 2.65, "shortest_distance_across_A": 2.56, "interface_dipole_eV": 2.78}, "standard_errors": {}, "definitions": {"electron_barrier_eV": "The substrate's conduction edge less the Fermi level.", "hole_barrier_eV": "The Fermi level less the substrate's valence edge.", "work_of_separation_J_per_m2": "The energy to part the interface into two relaxed slabs, with the film still strained.", "shortest_distance_across_A": "The shortest distance between an atom of the substrate and one of the film.", "interface_dipole_eV": "How far joining raises the film's levels against the substrate's, from where a common vacuum level puts them."}, "search": ["the learned potential PET-MAD, with D3's dispersion, relaxed 32 placings, and has a work of separation of 2.91 J/m² for this one", "SrP ends, before relaxing and in one cell of its face, in SrP₂, Sr at 0.4 Å, Sr₂P₂ at 2.5 Å", "Ta₂C ends, before relaxing and in one cell of its face, in Ta, C at 1.3 Å, Ta at 2.5 Å"], "other_endings": [], "bonding": "shortest distance across 2.56 Å (Ta–P, the film's atom first); contacts within 1.17 times their covalent radii and 0.7 Å of both atoms' shortest: Ta–P 12.4 per nm² at 2.56–2.71 Å, Ta–Sr 8.2 per nm² at 3.12–3.59 Å", "structure": {"cell_A": [[6.027, 0.0, 0.0], [0.0, 16.109, 0.0], [0.0, 0.0, 53.76]], "symbols": "Sr P P Sr Sr Sr P P Sr P P Sr Sr P P Sr Sr Sr P P Sr P P Sr Sr P P Sr Sr Sr P P Sr P P Sr Sr P P Sr Sr Sr P P Sr P P Sr Sr P P Sr Sr Sr P P Sr P P Sr Sr P P Sr Sr Sr P P Sr P P Sr Sr P P Sr Sr Sr P P Sr P P Sr Sr P P Sr Sr Sr P P Sr P P Sr Ta C Ta Ta C Ta Ta C Ta Ta C Ta Ta C Ta Ta C Ta Ta C Ta Ta C Ta Ta C Ta Ta C Ta Ta C Ta Ta C Ta Ta C Ta Ta C Ta Ta C Ta Ta C Ta Ta C Ta Ta C Ta Ta C Ta Ta C Ta Ta C Ta Ta C Ta Ta C Ta Ta C Ta Ta C Ta Ta C Ta Ta C Ta Ta C Ta Ta C Ta Ta C Ta Ta C Ta Ta C Ta Ta C Ta Ta C Ta Ta C Ta Ta C Ta", "substrate_atoms": 96, "positions_from_the_learned_potential_A": [[3.01, 5.83, 6.6], [4.91, 8.03, 6.79], [1.12, 8.03, 6.8], [0.0, 2.64, 6.89], [6.02, 6.46, 9.07], [3.01, 1.12, 9.0], [4.15, 4.02, 8.92], [1.88, 4.03, 8.92], [0.0, 2.8, 11.14], [4.87, 0.0, 11.34], [1.15, 0.0, 11.34], [3.01, 5.48, 11.53], [3.01, 1.45, 13.47], [4.87, 4.03, 13.66], [1.15, 4.03, 13.66], [0.0, 6.83, 13.86], [0.0, 2.45, 15.99], [3.01, 5.15, 15.99], [4.14, 8.05, 15.99], [1.89, 8.05, 15.99], [0.0, 6.83, 18.11], [4.87, 4.03, 18.31], [1.15, 4.03, 18.31], [3.01, 1.45, 18.5], [3.01, 5.48, 20.45], [4.87, 8.05, 20.64], [1.15, 8.05, 20.64], [0.0, 2.8, 20.84], [0.0, 6.48, 22.96], [3.01, 1.12, 22.96], [4.14, 4.03, 22.96], [1.89, 4.03, 22.96], [0.0, 2.8, 25.09], [4.87, 0.0, 25.29], [1.15, 0.0, 25.29], [3.01, 5.48, 25.48], [3.01, 1.45, 27.42], [4.87, 4.03, 27.61], [1.15, 4.03, 27.61], [6.02, 6.79, 27.68], [6.02, 2.62, 30.15], [3.01, 5.21, 29.94], [4.17, 16.07, 29.78], [1.86, 16.07, 29.78], [6.02, 6.86, 31.79], [4.54, 4.28, 32.66], [1.48, 4.28, 32.66], [3.01, 1.56, 31.96], [3.01, 13.89, 6.6], [4.91, 16.09, 6.79], [1.12, 16.08, 6.8], [0.0, 10.7, 6.89], [6.02, 14.52, 9.07], [3.01, 9.17, 9.0], [4.15, 12.08, 8.92], [1.88, 12.08, 8.92], [0.0, 10.86, 11.14], [4.87, 8.05, 11.34], [1.15, 8.05, 11.34], [3.01, 13.53, 11.53], [3.01, 9.51, 13.47], [4.87, 12.08, 13.66], [1.15, 12.08, 13.66], [0.0, 14.88, 13.86], [0.0, 10.51, 15.99], [3.01, 13.21, 15.99], [4.14, 16.11, 15.99], [1.89, 16.11, 15.99], [0.0, 14.88, 18.11], [4.87, 12.08, 18.31], [1.15, 12.08, 18.31], [3.01, 9.51, 18.5], [3.01, 13.53, 20.45], [4.87, 16.11, 20.64], [1.15, 16.11, 20.64], [0.0, 10.86, 20.84], [0.0, 14.54, 22.96], [3.01, 9.18, 22.96], [4.14, 12.08, 22.96], [1.89, 12.08, 22.96], [0.0, 10.86, 25.09], [4.87, 8.05, 25.29], [1.15, 8.05, 25.29], [3.01, 13.53, 25.48], [3.01, 9.51, 27.42], [4.87, 12.08, 27.61], [1.15, 12.08, 27.61], [6.03, 14.87, 27.72], [6.03, 10.6, 30.07], [3.01, 13.22, 29.93], [4.16, 8.01, 29.68], [1.86, 8.01, 29.68], [6.02, 14.73, 31.84], [4.51, 11.96, 32.68], [1.52, 11.96, 32.68], [3.01, 9.38, 31.96], [1.51, 11.64, 47.16], [3.01, 12.53, 45.87], [3.02, 10.75, 44.59], [1.51, 11.67, 42.17], [3.01, 12.56, 40.89], [3.01, 10.78, 39.62], [1.49, 11.68, 37.17], [3.01, 12.6, 35.9], [3.01, 10.89, 34.63], [3.01, 8.95, 47.16], [4.52, 9.85, 45.87], [4.52, 8.06, 44.59], [3.01, 8.98, 42.17], [4.52, 9.88, 40.89], [4.52, 8.09, 39.62], [3.01, 9.02, 37.19], [4.52, 9.92, 35.9], [4.52, 8.12, 34.75], [4.52, 11.64, 47.16], [0.0, 12.53, 45.87], [0.0, 10.75, 44.59], [4.52, 11.67, 42.17], [6.02, 12.56, 40.89], [6.02, 10.78, 39.62], [4.53, 11.68, 37.17], [6.02, 12.58, 35.87], [6.03, 10.78, 34.49], [6.03, 8.95, 47.16], [1.51, 9.85, 45.87], [1.51, 8.06, 44.59], [6.03, 8.98, 42.17], [1.5, 9.88, 40.89], [1.5, 8.09, 39.62], [6.02, 9.02, 37.19], [1.5, 9.92, 35.9], [1.5, 8.12, 34.75], [1.51, 6.27, 47.16], [3.01, 7.16, 45.87], [3.02, 5.38, 44.59], [1.51, 6.3, 42.17], [3.01, 7.19, 40.89], [3.01, 5.41, 39.62], [1.51, 6.32, 37.17], [3.01, 7.22, 35.92], [3.01, 5.41, 34.49], [3.01, 3.58, 47.16], [4.52, 4.48, 45.87], [4.52, 2.69, 44.59], [3.01, 3.61, 42.17], [4.52, 4.51, 40.89], [4.52, 2.72, 39.62], [3.01, 3.66, 37.19], [4.51, 4.53, 35.91], [4.52, 2.74, 34.67], [4.52, 6.27, 47.16], [0.0, 7.16, 45.87], [0.0, 5.38, 44.59], [4.52, 6.3, 42.17], [6.02, 7.19, 40.89], [6.02, 5.41, 39.62], [4.51, 6.32, 37.17], [6.03, 7.21, 35.93], [6.02, 5.37, 34.6], [6.03, 3.58, 47.16], [1.51, 4.48, 45.87], [1.51, 2.69, 44.59], [6.03, 3.61, 42.17], [1.5, 4.51, 40.89], [1.5, 2.72, 39.62], [6.03, 3.66, 37.2], [1.51, 4.53, 35.91], [1.5, 2.74, 34.67], [1.51, 0.9, 47.16], [3.01, 1.79, 45.87], [3.02, 0.01, 44.59], [1.51, 0.93, 42.17], [3.01, 1.82, 40.89], [3.01, 0.04, 39.62], [1.5, 0.96, 37.23], [3.01, 1.87, 35.97], [3.01, 0.05, 34.77], [3.01, 14.32, 47.16], [4.52, 15.22, 45.87], [4.52, 13.43, 44.59], [3.01, 14.35, 42.17], [4.52, 15.25, 40.89], [4.52, 13.46, 39.62], [3.01, 14.36, 37.21], [4.52, 15.3, 35.98], [4.52, 13.53, 34.67], [4.52, 0.9, 47.16], [0.0, 1.79, 45.87], [0.0, 0.01, 44.59], [4.52, 0.93, 42.17], [6.02, 1.82, 40.89], [6.02, 0.04, 39.62], [4.52, 0.96, 37.23], [6.02, 1.87, 35.97], [6.02, 0.1, 34.73], [6.03, 14.32, 47.16], [1.51, 15.22, 45.87], [1.51, 13.43, 44.59], [6.03, 14.35, 42.17], [1.5, 15.25, 40.89], [1.5, 13.46, 39.62], [6.02, 14.36, 37.2], [1.5, 15.3, 35.98], [1.49, 13.53, 34.67]], "relaxed_positions_A": [[3.01, 5.83, 6.6], [4.91, 8.03, 6.79], [1.12, 8.03, 6.8], [0.0, 2.64, 6.89], [6.02, 6.46, 9.07], [3.01, 1.12, 9.0], [4.15, 4.02, 8.92], [1.88, 4.03, 8.92], [0.0, 2.8, 11.14], [4.87, 0.0, 11.34], [1.15, 0.0, 11.34], [3.01, 5.48, 11.53], [3.01, 1.45, 13.47], [4.87, 4.03, 13.66], [1.15, 4.03, 13.66], [0.0, 6.83, 13.86], [0.0, 2.45, 15.99], [3.01, 5.15, 15.99], [4.14, 8.05, 15.99], [1.89, 8.05, 15.99], [0.0, 6.83, 18.11], [4.87, 4.03, 18.31], [1.15, 4.03, 18.31], [3.01, 1.45, 18.5], [3.01, 5.48, 20.45], [4.87, 8.05, 20.64], [1.15, 8.05, 20.64], [0.0, 2.8, 20.84], [0.0, 6.48, 22.96], [3.01, 1.12, 22.96], [4.14, 4.03, 22.96], [1.89, 4.03, 22.96], [0.0, 2.8, 25.09], [4.87, 0.0, 25.29], [1.15, 0.0, 25.29], [3.01, 5.48, 25.48], [3.01, 1.45, 27.42], [4.87, 4.03, 27.61], [1.15, 4.03, 27.61], [6.03, 6.79, 27.69], [6.03, 2.57, 30.11], [3.01, 5.21, 29.96], [4.15, 16.07, 29.79], [1.88, 16.07, 29.79], [6.03, 6.8, 31.75], [4.54, 4.31, 32.64], [1.49, 4.31, 32.65], [3.01, 1.55, 32.0], [3.01, 13.89, 6.6], [4.91, 16.09, 6.79], [1.12, 16.08, 6.8], [0.0, 10.7, 6.89], [6.02, 14.52, 9.07], [3.01, 9.17, 9.0], [4.15, 12.08, 8.92], [1.88, 12.08, 8.92], [0.0, 10.86, 11.14], [4.87, 8.05, 11.34], [1.15, 8.05, 11.34], [3.01, 13.53, 11.53], [3.01, 9.51, 13.47], [4.87, 12.08, 13.66], [1.15, 12.08, 13.66], [0.0, 14.88, 13.86], [0.0, 10.51, 15.99], [3.01, 13.21, 15.99], [4.14, 16.11, 15.99], [1.89, 16.11, 15.99], [0.0, 14.88, 18.11], [4.87, 12.08, 18.31], [1.15, 12.08, 18.31], [3.01, 9.51, 18.5], [3.01, 13.53, 20.45], [4.87, 16.11, 20.64], [1.15, 16.11, 20.64], [0.0, 10.86, 20.84], [0.0, 14.54, 22.96], [3.01, 9.18, 22.96], [4.14, 12.08, 22.96], [1.89, 12.08, 22.96], [0.0, 10.86, 25.09], [4.87, 8.05, 25.29], [1.15, 8.05, 25.29], [3.01, 13.53, 25.48], [3.01, 9.51, 27.42], [4.87, 12.08, 27.61], [1.15, 12.08, 27.61], [6.03, 14.87, 27.74], [6.03, 10.54, 30.06], [3.01, 13.2, 29.99], [4.15, 8.0, 29.68], [1.88, 8.0, 29.68], [6.03, 14.73, 31.86], [4.51, 11.91, 32.72], [1.51, 11.91, 32.72], [3.01, 9.37, 31.96], [1.5, 11.64, 47.2], [3.01, 12.53, 45.91], [3.01, 10.75, 44.63], [1.5, 11.67, 42.21], [3.01, 12.56, 40.93], [3.01, 10.78, 39.66], [1.49, 11.7, 37.19], [3.01, 12.61, 35.95], [3.01, 10.88, 34.69], [3.01, 8.95, 47.2], [4.52, 9.85, 45.91], [4.52, 8.06, 44.63], [3.01, 8.98, 42.21], [4.52, 9.88, 40.93], [4.52, 8.09, 39.66], [3.01, 9.01, 37.2], [4.52, 9.91, 35.93], [4.53, 8.1, 34.74], [4.52, 11.64, 47.2], [0.0, 12.53, 45.91], [0.0, 10.75, 44.63], [4.52, 11.67, 42.21], [6.02, 12.56, 40.93], [6.02, 10.78, 39.66], [4.53, 11.7, 37.19], [6.02, 12.59, 35.9], [6.02, 10.8, 34.57], [6.03, 8.95, 47.2], [1.51, 9.85, 45.91], [1.51, 8.06, 44.63], [6.03, 8.98, 42.21], [1.5, 9.88, 40.93], [1.5, 8.09, 39.66], [6.02, 9.02, 37.21], [1.51, 9.91, 35.93], [1.49, 8.1, 34.74], [1.5, 6.27, 47.2], [3.01, 7.16, 45.91], [3.01, 5.38, 44.63], [1.5, 6.3, 42.21], [3.01, 7.19, 40.93], [3.01, 5.41, 39.66], [1.51, 6.32, 37.19], [3.01, 7.22, 35.94], [3.01, 5.43, 34.54], [3.01, 3.58, 47.2], [4.52, 4.48, 45.91], [4.52, 2.69, 44.63], [3.01, 3.61, 42.21], [4.52, 4.51, 40.93], [4.52, 2.72, 39.66], [3.01, 3.65, 37.2], [4.51, 4.53, 35.93], [4.52, 2.73, 34.71], [4.52, 6.27, 47.2], [0.0, 7.16, 45.91], [0.0, 5.38, 44.63], [4.52, 6.3, 42.21], [6.02, 7.19, 40.93], [6.02, 5.41, 39.66], [4.51, 6.32, 37.19], [6.02, 7.21, 35.96], [6.02, 5.39, 34.64], [6.03, 3.58, 47.2], [1.51, 4.48, 45.91], [1.51, 2.69, 44.63], [6.03, 3.61, 42.21], [1.5, 4.51, 40.93], [1.5, 2.72, 39.66], [6.02, 3.65, 37.21], [1.51, 4.53, 35.93], [1.5, 2.73, 34.71], [1.5, 0.9, 47.2], [3.01, 1.79, 45.91], [3.01, 0.01, 44.63], [1.5, 0.93, 42.21], [3.01, 1.82, 40.93], [3.01, 0.04, 39.66], [1.5, 0.97, 37.25], [3.01, 1.87, 35.99], [3.01, 0.06, 34.79], [3.01, 14.32, 47.2], [4.52, 15.22, 45.91], [4.52, 13.43, 44.63], [3.01, 14.35, 42.21], [4.52, 15.25, 40.93], [4.52, 13.46, 39.66], [3.01, 14.38, 37.24], [4.53, 15.3, 36.01], [4.5, 13.55, 34.69], [4.52, 0.9, 47.2], [0.0, 1.79, 45.91], [0.0, 0.01, 44.63], [4.52, 0.93, 42.21], [6.02, 1.82, 40.93], [6.02, 0.04, 39.66], [4.52, 0.97, 37.25], [6.02, 1.88, 35.99], [6.02, 0.1, 34.77], [6.03, 14.32, 47.2], [1.51, 15.22, 45.91], [1.51, 13.43, 44.63], [6.03, 14.35, 42.21], [1.5, 15.25, 40.93], [1.5, 13.46, 39.66], [6.02, 14.37, 37.22], [1.5, 15.3, 36.01], [1.52, 13.55, 34.69]], "largest_force_eV_per_A": 0.034}, "notes_on_the_results": {"warnings": ["Alone, the slab of SrP has states deep in its gap, as a face that isn't fully reconstructed does. Its bare levels, the dipole and the work may therefore be far from a real surface's, and so may the line-up where the crystals hardly bond.", "The crystals have begun to react or mix, and the values include that. These atoms have lost at least half of their shortest bonds to their own crystal, and are bonded to the other: 2 P of SrP (from P to Ta)."]}, "run_times": ["structure search with the learned potential PET-MAD and D3 (204 atoms): 341 s on 16 vCPUs (AMD EPYC).", "r²SCAN+rVV10 potentials and edges of a bulk crystal in our DFT code (12 atoms): 7 s on 16 vCPUs (AMD EPYC).", "HSE06 band edges of a bulk crystal in our DFT code (12 atoms): 15 s on 16 vCPUs (AMD EPYC).", "r²SCAN+rVV10 relaxation of a slab in our DFT code, 3 runs (96 to 204 atoms): 194 to 1,028 s each on 16 vCPUs (AMD EPYC, Intel Xeon).", "r²SCAN+rVV10 single point of a slab in our DFT code (204 atoms): 345 s on 60 vCPUs (Intel Xeon).", "r²SCAN+rVV10 single point of a slab in our DFT code, 2 runs (96 to 108 atoms): 104 to 316 s each on 16 vCPUs (AMD EPYC, Intel Xeon)."]}